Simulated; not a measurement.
{"title": "Ordered monolayers of R–NH₂ (R = butyl) on bare Co(0001)", "method": "Plane-wave PAW DFT in VASP 6.6.1, at 0 K with no vibrations. rev-vdW-DF2 relaxed the structures, and r²SCAN+rVV10, optB88-vdW and BEEF-vdW are single points on those. The three vdW-DFs use VASP's recommended PAW datasets at 500 eV, and r²SCAN+rVV10 harder ones at 600 eV. The single points have real-space projectors, a dipole correction and on a metal a finer mesh of k-points than the relaxations. Smearing is Gaussian, of 0.15 eV on a metal and otherwise 0.03, and energies are extrapolated to none. At each density, rigid molecules with extended chains were packed from random starts, the learned potential PET-MAD-S with D3 relaxed and varied the best of those, and DFT relaxed the lowest few. The free molecule is the lowest of up to four conformers, with its chain extended. The face is a ferromagnet, with collinear spins.", "known_errors": "This kind of calculation missed our marks against measured monolayers, each of which was compared at its measured density, or else at the one with the lowest energy per molecule. For 33 layers the change of work function was off by 0.5 to 0.6 eV (69 to 87%, by the functional), mostly too negative, which is about as poor as guessing one value. Only 8 of those were measured from a clean face, and there rev-vdW-DF2 was off by 0.4 eV (56%). The tilts of 22 were off by 23° (109%), mostly too large. The thicknesses of 13 were off by 18%, and the densities of 18 by 19%, both mostly too small. The energies are unchecked. A second, harder search of 55 random layers found a packing over 0.1 eV lower for 3 of them, by up to 0.3 eV (16%). It moved their changes of work function, which depend strongly on the packing, by about 0.14 eV (12%) on average, and by up to 1.6 eV. Finer k-points moved 16 layers' energies by at most 0.02 eV (0.3% on average). The layer is a perfect crystal with at most three molecules in its cell, on a flat face. So small a cell can space the heads unevenly, which overstates a layer's crowding. A real layer has disordered chains, domains and pinholes, and may rebuild the face, as thiolates do on Cu, Ag and Au by binding adatoms. The search started from the stated form of the head, with acidic protons free to move, so another form may be lower. No barrier to forming the layer, or to its falling apart, was calculated. The energies leave out the entropy that a gas loses on binding, and any solvent, so they don't by themselves say which density forms. ", "face": {"name": "bare Co(0001)", "made": "The slab was cut from the bulk crystal, with 4 atomic layers. The lowest 2 are held at the bulk's places. It keeps the lattice constants of r²SCAN+rVV10, and was relaxed again in each layer's own cell."}, "molecule": {"formula": "C₄H₁₁N", "smiles": "NCCCC", "R": "butyl"}, "equation": "R–NH₂ → RNH₂*", "notation": "* marks what is on the face, and a negative energy is downhill from the clean face and the gas. A tilt is from the face's normal, and the thickness runs from the clean face's highest atom to each molecule's highest, both other than H, and is averaged over the cell's molecules. The change of work function is that of the vacuum level over the face, against that under the slab. The change of moment is the whole cell's spin less the clean slab's, and is uncertain by about 0.2 μB, a third of a thiolate's.", "layers": [{"molecules_per_nm²": 5.44, "area_per_molecule_Å²": 18.4, "molecules_in_the_cell": 2, "k_points": "5×10, and 4×7 in r²SCAN+rVV10", "energy_of_the_equation_per_molecule_eV": {"rev-vdW-DF2": -0.97, "r²SCAN+rVV10": -1.0, "optB88-vdW": -1.11, "BEEF-vdW": -0.53}, "energy_per_area_in_rev-vdW-DF2_eV_per_nm²": -5.3, "change_of_work_function_eV": {"rev-vdW-DF2": -3.2, "r²SCAN+rVV10": -3.28, "optB88-vdW": -3.16, "BEEF-vdW": -3.11}, "change_of_moment_per_molecule_μB": {"rev-vdW-DF2": -0.2, "r²SCAN+rVV10": 0.0, "optB88-vdW": -0.2, "BEEF-vdW": -0.2}, "work_function_of_the_clean_slab_eV": {"rev-vdW-DF2": 5.23, "r²SCAN+rVV10": 5.11, "optB88-vdW": 5.22, "BEEF-vdW": 5.14}, "tilt_of_each_tail_degrees": [19, 18], "thickness_Å": 7.0, "gauche_bonds_within_the_cell's_tails": 0, "each_molecule's_bonds_to_the_face_Å": ["N–Co 2.14", "N–Co 2.14"], "packings_relaxed_with_the_potential": 80, "DFT's_other_packings_above_it_eV_per_molecule": [0.02, 0.02]}, {"molecules_per_nm²": 4.76, "area_per_molecule_Å²": 21.0, "molecules_in_the_cell": 1, "k_points": "8×10, and 6×7 in r²SCAN+rVV10", "energy_of_the_equation_per_molecule_eV": {"rev-vdW-DF2": -1.04, "r²SCAN+rVV10": -1.05, "optB88-vdW": -1.17, "BEEF-vdW": -0.68}, "energy_per_area_in_rev-vdW-DF2_eV_per_nm²": -5.0, "change_of_work_function_eV": {"rev-vdW-DF2": -2.98, "r²SCAN+rVV10": -3.06, "optB88-vdW": -2.98, "BEEF-vdW": -2.87}, "change_of_moment_per_molecule_μB": {"rev-vdW-DF2": -0.3, "r²SCAN+rVV10": 0.0, "optB88-vdW": -0.4, "BEEF-vdW": -0.3}, "work_function_of_the_clean_slab_eV": {"rev-vdW-DF2": 5.23, "r²SCAN+rVV10": 5.11, "optB88-vdW": 5.24, "BEEF-vdW": 5.14}, "tilt_of_each_tail_degrees": [18], "thickness_Å": 6.9, "gauche_bonds_within_the_cell's_tails": 0, "each_molecule's_bonds_to_the_face_Å": ["N–Co 2.13"], "packings_relaxed_with_the_potential": 59, "DFT's_other_packings_above_it_eV_per_molecule": [0.01, 0.03]}, {"molecules_per_nm²": 3.81, "area_per_molecule_Å²": 26.3, "molecules_in_the_cell": 1, "k_points": "7×10, and 5×7 in r²SCAN+rVV10", "energy_of_the_equation_per_molecule_eV": {"rev-vdW-DF2": -1.08, "r²SCAN+rVV10": -1.16, "optB88-vdW": -1.2, "BEEF-vdW": -0.56}, "energy_per_area_in_rev-vdW-DF2_eV_per_nm²": -4.1, "change_of_work_function_eV": {"rev-vdW-DF2": -2.58, "r²SCAN+rVV10": -2.67, "optB88-vdW": -2.56, "BEEF-vdW": -2.49}, "change_of_moment_per_molecule_μB": {"rev-vdW-DF2": -0.2, "r²SCAN+rVV10": -0.1, "optB88-vdW": -0.3, "BEEF-vdW": -0.2}, "work_function_of_the_clean_slab_eV": {"rev-vdW-DF2": 5.23, "r²SCAN+rVV10": 5.12, "optB88-vdW": 5.23, "BEEF-vdW": 5.13}, "tilt_of_each_tail_degrees": [58], "thickness_Å": 5.1, "gauche_bonds_within_the_cell's_tails": 0, "each_molecule's_bonds_to_the_face_Å": ["N–Co 2.12"], "packings_relaxed_with_the_potential": 58, "DFT's_other_packings_above_it_eV_per_molecule": [0.01, 0.06]}], "between_the_densities": {"molecules_per_nm²_with_the_lowest_energy_per_molecule": {"rev-vdW-DF2": 3.81, "r²SCAN+rVV10": 3.81, "optB88-vdW": 3.81, "BEEF-vdW": 4.76}, "one_density_is_within_0.05_eV_of_the_lowest_in_every_method": false, "energy_of_each_added_molecule_eV": {"from 3.81 to 4.76 per nm²": {"rev-vdW-DF2": -0.9, "r²SCAN+rVV10": -0.6, "optB88-vdW": -1.0, "BEEF-vdW": -1.2}, "from 4.76 to 5.44 per nm²": {"rev-vdW-DF2": -0.4, "r²SCAN+rVV10": -0.6, "optB88-vdW": -0.7, "BEEF-vdW": 0.5}}, "note": "An added molecule's energy is a small difference between two layers, which magnifies their errors several times."}, "structure_of_one_layer": {"molecules_per_nm²": 4.76, "cell_Å": [[-4.927, 0.0, 0.0], [0.0, -4.267, 0.0], [0.0, 0.0, 30.0]], "atoms_Å": ["Co -3.69 -0.71 1.00 held", "Co -2.46 -1.42 3.00 held", "Co -3.67 -0.72 5.05", "Co -2.46 -1.42 7.12", "Co -1.23 -0.71 1.00 held", "Co 0.00 -1.42 3.00 held", "Co -1.25 -0.72 5.05", "Co 0.01 -1.43 6.94", "Co -2.46 -2.84 1.00 held", "Co -1.23 -3.56 3.00 held", "Co -2.46 -2.83 5.05", "Co -1.21 -3.56 6.94", "Co 0.00 -2.84 1.00 held", "Co -3.69 -3.56 3.00 held", "Co 0.00 -2.85 5.01", "Co -3.71 -3.55 6.96", "N -2.26 2.87 9.24", "C -3.39 3.20 10.14", "C -2.98 3.44 11.59", "C -4.17 3.84 12.48", "C -3.77 4.14 13.92", "H -1.87 1.95 9.46", "H -1.50 3.55 9.34", "H -4.13 2.39 10.05", "H -3.88 4.10 9.72", "H -2.50 2.54 12.01", "H -2.22 4.24 11.63", "H -4.93 3.03 12.46", "H -4.66 4.73 12.03", "H -3.31 3.25 14.40", "H -3.03 4.96 13.97", "H -4.64 4.43 14.53"]}, "run_times": ["rev-vdW-DF2 relaxation of a molecule in VASP, with the learned potential PET-MAD-S choosing the steps, 2 runs (16 atoms): 189 to 276 s each on 32 vCPUs (AMD EPYC).", "single points of a molecule in VASP, in rev-vdW-DF2, optB88-vdW, BEEF-vdW (16 atoms): 224 s on 32 vCPUs (AMD EPYC).", "single points of a molecule in VASP, in r²SCAN+rVV10 (16 atoms): 197 s on 32 vCPUs (Intel Xeon).", "search over packings with the learned potential PET-MAD-S and D3 (60 atoms): 250 s on 32 vCPUs (AMD EPYC).", "rev-vdW-DF2 relaxation in VASP, with the learned potential PET-MAD-S choosing the steps, 3 runs (60 atoms): 2,615 to 4,644 s each on 32 vCPUs (AMD EPYC).", "rev-vdW-DF2 relaxation in VASP, with the learned potential PET-MAD-S choosing the steps, 13 runs (16 to 36 atoms): 1,123 to 4,009 s each on 16 vCPUs (AMD EPYC, Intel Xeon).", "single points in VASP, in rev-vdW-DF2, optB88-vdW, BEEF-vdW, with spin, 8 runs (16 to 60 atoms): 1,164 to 4,056 s each on 32 vCPUs (AMD EPYC, Intel Xeon).", "single points in VASP, in r²SCAN+rVV10, with spin, 6 runs (16 to 60 atoms): 2,691 to 8,217 s each on 32 vCPUs (AMD EPYC).", "search over packings with the learned potential PET-MAD-S and D3, 2 runs (32 to 36 atoms): 138 to 199 s each on 16 vCPUs (AMD EPYC)."]}